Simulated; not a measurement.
{"reaction": "WCl5 + HN(CH3)2 → W(N(CH3)2)Cl4 + HCl", "what": "Protolysis in the gas: the N(CH3)2 of HN(CH3)2 takes the place of Cl on W, and that leaves with its H.", "about": "One reaction of two uncharged molecules in the gas. The first is a precursor for atomic layer or chemical vapour deposition, a fragment of one or the product of its earlier exchanges, and the other a co-reactant, etchant, by-product or radical that it may meet. Such reactions run where doses overlap, and are only analogues of those on a surface. The reaction was listed by rule, so the same pair may react faster in another way, and its molecules may never have been made. Each is taken as a monomer, though some, such as BH3 and many of Al's, dimerise. Formulas show which atoms are joined, and no multiple bonds.", "method": {"program": "PySCF 2.15.1, in Gaussian basis sets with density fitting. Elements beyond Kr have scalar-relativistic core potentials, and lighter ones no relativity.", "search": "The learned potential OrbMol-v2 searched each molecule's shapes, conformers and spins. It sought the path from random guesses with the bonds half made, and by drawing the free molecules together, and followed each saddle down on both sides. Isomers of one complex are taken to interconvert freely.", "structures": "The lowest few forms of each molecule and the lowest path's saddles were relaxed in ωB97X-D3(BJ), in def2-TZVP with def2-SVP on C and H. So were that path's intermediates, and the reactants' complex and the deepest one where the potential binds them by over 34 kJ/mol, in one whole spin. That functional also gave the harmonic vibrations (by finite differences), the dipoles, the Mayer bond orders and the Hirshfeld charges, whose free atoms are spherical, spin-restricted Hartree–Fock ones.", "energies": "Single points on those structures in def2-TZVPD, with no counterpoise correction. ωB97M-V is the main method, and each molecule has the spin that is lowest in it. Open shells are unrestricted, and so is a singlet saddle, pair's complex or molecule with a partly filled d shell, where ωB97X-D3(BJ) finds that lower. Those states were tested for stability only in that functional, from which the others start. The d⁰ molecules of Cr, Ru and Os were tested too, unless a doubt says otherwise, but are taken as open shells only where all four functionals prefer that by 8 kJ/mol or more, since exact exchange favours it. Other singlet molecules are restricted and untested. r²SCAN has no exact exchange, and usually puts barriers too low. Spin–orbit coupling is left out, but for the levels of free O, OH and halogen atoms, which are from separate first-order PBE0 runs in our DFT code.", "thermal_terms": "Ideal gases at 1 bar, of rigid rotors with unscaled harmonic vibrations, each in one conformer. The entropy of modes under about 100 cm⁻¹ is damped by Grimme's formula. All the methods share these terms.", "rates": "Transition-state theory from the free reactants over each saddle, with Eckart's tunnelling. That is in series with their meeting, as hard spheres 5 Å across, and with the products' parting, by detailed balance with such a meeting (or for a single product, with its falling apart at kT/h). They're forward rates, in the limit of high pressure, with any complex in a steady state. An error of 10 kJ/mol changes one eightfold at 300 °C. The shared entropies' error can be tenfold too, and isn't in the spread."}, "known_errors": ["Against measurements on small molecules, ωB97M-V missed three of our five marks. Its reaction enthalpies are off by 7 kJ/mol on average (8%) in 27 cases with no transition metal, which passed, and by 20 (24%) in 14 with one, which missed. Its 16 rates of abstraction are off threefold on average, which passed. Its 12 other rates are off twentyfold, and their changes between like cases by 106%, which missed. The worst are its only two of transition metals: Ti(NMe2)4 with NH3 is ten million times too slow, for no known reason, and Fe(CO)4 with H2, which changes spin, 20,000 times too fast. Its 20 activation energies are off by 7 kJ/mol (42%), which missed. In that order CCSD(T), which lacks that Ti case, is off by 6%, 16%, elevenfold, eightfold and 21%. Four more cases have no calculated rate. Nearly all the rates are of silanes and germanes, and none is of Mo, W, Ru, Rh or Ir, nor of an exchange between centres, a silylation, an addition to an oxo or a transfer of O.", "In 47 random cases with a rate, most of them small, a separate search from other random starts gave one over ten times higher in 1 (2%), by 300,000 times, and over ten times lower in 2.", "DFT refines only the potential's lowest saddle for a stage, unless that fails. "], "molecules": {"WCl5": {"spin": "doublet", "reacting_bonds": ["W–Cl 2.30 Å, order 1.10"], "charges_e": ["W +0.51"], "dipole_D": 0.77, "symmetry_number": 6}, "HN(CH3)2": {"spin": "singlet", "reacting_bonds": ["H–N 1.01 Å, order 0.98"], "dipole_D": 1.07, "symmetry_number": 1}, "W(N(CH3)2)Cl4": {"spin": "doublet", "reacting_bonds": ["W–N 1.86 Å, order 1.46"], "charges_e": ["W +0.56"], "dipole_D": 4.6, "symmetry_number": 2}, "HCl": {"spin": "singlet", "reacting_bonds": ["H–Cl 1.28 Å, order 0.99"], "dipole_D": 1.26, "symmetry_number": 1}}, "reaction_enthalpy_at_298_K_kJ_mol": {"ωB97M-V": -31.4, "PW6B95-D3(BJ)": -26.7, "PBE0-D3(BJ)": -28.2, "r²SCAN-D4": -28.3, "range": "4.7 kJ/mol, 16% of their mean size", "signs": "agree"}, "of_which_zero_point_kJ_mol": -12.2, "reaction_entropy_at_298_K_J_mol_K": -12.4, "ωB97M-V_reaction_free_energy_at_1_bar_kJ_mol": {"100 °C": -26.2, "200 °C": -24.4, "300 °C": -22.7, "400 °C": -21.0}, "paths": [{"whole_spin": "doublet", "tries": 128, "path": "The lowest found. A lower one may exist.", "stages": [{"saddle_between": "the reactants' complex and the products' complex, by descents on the potential, whose saddle is like this one", "imaginary_mode_cm-1": "661i", "enthalpy_over_the_free_reactants_at_298_K_kJ_mol": {"ωB97M-V": 13.1, "PW6B95-D3(BJ)": 15.1, "PBE0-D3(BJ)": 8.9, "r²SCAN-D4": 6.0, "range": "9.1 kJ/mol, 84% of their mean size", "signs": "agree"}, "of_which_zero_point_kJ_mol": -8.5, "entropy_at_298_K_J_mol_K": -171.5, "parting": ["W–Cl 2.70 Å, order 0.42", "H–N 1.56 Å, order 0.18"], "forming": ["W–N 2.00 Å, order 0.96", "H–Cl 1.40 Å, order 0.71"], "charge_on_the_first_reactants_atoms_e": -0.13, "spin_on_them": 1.0, "structure_Å": "W 0.00 0.00 0.00; Cl 0.88 0.11 -2.15; Cl 2.07 -0.21 0.83; Cl -0.90 -0.10 2.13; Cl -2.51 0.64 -0.73; Cl -0.73 -2.08 -0.51; C -0.13 2.83 -1.25; H 0.91 2.96 -1.59; H -0.69 2.35 -2.06; H -0.57 3.81 -1.04; N -0.16 2.00 -0.04; H -1.67 1.61 -0.17; C 0.33 2.76 1.12; H -0.23 3.70 1.22; H 1.40 2.99 0.98; H 0.22 2.18 2.05"}], "lowest_complexes_found": [{"what": "the reactants' complex", "enthalpy_over_the_free_reactants_at_298_K_kJ_mol": {"ωB97M-V": -131.7, "PW6B95-D3(BJ)": -126.8, "PBE0-D3(BJ)": -126.3, "r²SCAN-D4": -123.9, "range": "7.8 kJ/mol, 6% of their mean size", "signs": "agree"}, "entropy_at_298_K_J_mol_K": -173.3, "parting": ["W–Cl 2.30 Å, order 1.08", "H–N 1.02 Å, order 0.94"], "forming": ["W–N 2.30 Å, order 0.45", "H–Cl 2.56 Å, order 0.00"], "charge_on_the_first_reactants_atoms_e": -0.24, "spin_on_them": 0.98}]}], "rates": {"°C": [100, 200, 300, 400], "log10_rate_constant_cm3_per_molecule_and_s": {"ωB97M-V": [-17.1, -16.5, -16.1, -15.8], "PW6B95-D3(BJ)": [-17.4, -16.7, -16.3, -15.9], "PBE0-D3(BJ)": [-16.5, -16.0, -15.7, -15.4], "r²SCAN-D4": [-16.1, -15.7, -15.4, -15.2], "range": [1.3, 1.0, 0.9, 0.7]}, "ωB97M-V_log10_chance_per_collision": [-7.6, -7.1, -6.7, -6.4], "ωB97M-V_limited_at_300_°C_by": "a saddle", "ωB97M-V_tunnelling_factor_at_the_highest_saddle": [1.3, 1.2, 1.1, 1.1]}, "doubts": ["An open 5d shell has strong spin–orbit coupling, which is left out, and can move these energies by tens of kJ/mol."], "run_times": ["search over shapes, conformers and spins, with the learned potential OrbMol-v2, 4 runs (2 to 14 atoms): 10 to 48 s each on 4 vCPUs (AMD EPYC).", "ωB97X-D3(BJ) relaxations and vibrations, and single points in four functionals, in PySCF (6 atoms): 1,793 s on 16 vCPUs (AMD EPYC).", "ωB97X-D3(BJ) relaxations and vibrations, and single points in four functionals, in PySCF, 2 runs (2 to 10 atoms): 8 to 95 s each on 4 vCPUs (AMD EPYC).", "ωB97X-D3(BJ) relaxations and vibrations, and single points in four functionals, in PySCF (14 atoms): 3,327 s on 8 vCPUs (AMD EPYC).", "search for a reaction's path, with the learned potential OrbMol-v2, 2 runs (16 atoms): 302 to 356 s each on 16 vCPUs (AMD EPYC, Intel Xeon).", "ωB97X-D3(BJ) saddle search and vibrations, and single points in four functionals, in PySCF (16 atoms): 2,432 s on 16 vCPUs (Intel Xeon).", "ωB97X-D3(BJ) relaxation of a complex, its vibrations, and single points in four functionals, in PySCF (16 atoms): 2,799 s on 16 vCPUs (AMD EPYC)."]}